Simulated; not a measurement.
{"material": "R-3c CaCO₃(21-34) on Pm-3m LaAlO₃(110)", "family": "junctions of semiconductors and insulators", "design": {"substrate": "LaAlO3 Pm-3m", "film": "CaCO3", "fit": 1}, "method": "One abrupt interface between two stoichiometric slabs in vacuum, at 0 K, with the film strained to the substrate. Indices are on the axes of each space group's standard setting. Each crystal was relaxed beforehand in r²SCAN+rVV10 in VASP. The learned potential PET-MAD ranked its faces and endings, and with D3 chose the arrangement, and but for magnetic metals and some other magnets set the film's thinning and inner displacements and each slab's far face, which DFT holds as they are. r²SCAN+rVV10 in our DFT code (PAW, 480 eV, dipole correction) relaxed up to 6 Å on each side of the interface, and the same atoms of each slab alone, for up to three pairs of endings. The values are those of the pair with the highest work of separation less the cost of its two cuts, which is the potential's less what the bare slabs gain in DFT. Band edges are those of the unstrained bulk crystals in HSE06, plus any spin–orbit shift from r²SCAN in VASP, lined up by the atoms' potentials in each slab's middle, and followed to the interface along any field there.", "check_against_measurements": {"summary": "The valence offsets were compared with published measurements on 103 pairs, whatever face was measured, and the conduction offsets on 40, many of them derived from measured gaps. They were 0.91 and 0.93 eV off (root mean square). Half of the valence offsets were within 0.38 eV, but 19 missed by over 1 eV, and the worst by 3.9 eV. Sorted afterwards, those with a face that is said to be made neutral by a partly filled plane, or with a warning of a field, did no better than predicting no change, and those with a gap of over 6 eV were about 1.2 eV off. The work and the dipole are unchecked. About a fifth of the library was added after this comparison: most of its magnets, ordered alloys and semimetals, every crystal of over 24 atoms, and those with Pr, Nd or a noble gas.", "properties": {"valence offset": {"bar": "missed, with a mean error in a change of 0.92 eV, against a bar of 0.35 and 1.76 for predicting no change", "least_change_taken_as_resolved": "0.95 eV"}, "conduction offset": {"bar": "missed, with a mean error in a change of 0.70 eV, against a bar of 0.35 and 1.42 for predicting no change", "least_change_taken_as_resolved": "0.95 eV"}}}, "known_limit": "Our DFT code often warns that a k-mesh, which is shifted off Γ, lacks the crystal's symmetry. For 107 bulk crystals with that warning, the HSE06 gaps were within 0.1 eV of VASP's. Its effect on the slabs is untested.", "warnings": ["Nothing tests how far the two crystals would react in time, or whether this interface could be grown. Other faces, endings or oxygen contents can give very different values."], "caution": "Some of these results are doubtful; see the notes after them.", "substrate": {"formula": "LaAlO3", "space_group": "Pm-3m", "lattice_lengths_A": [3.775, 3.775, 3.775], "face": "(110)", "cells_in_the_ending": 1, "outer_planes_before_relaxing": "O, LaAlO at 1.3 Å, O₂ at 2.7 Å (the cut goes through a plane of O₂, and leaves it partly filled, with O)", "on_the_relaxed_bare_face": "each element's outermost atom lies at a depth of 0.0 Å for O, 0.9 Å for La and 1.1 Å for Al", "hse06_gap_eV": 4.87, "r2scan_rvv10_gap_without_spin_orbit_coupling_eV": 4.0, "spin_orbit_coupling_included": true, "bare_ionisation_energy_eV": 7.39, "bare_electron_affinity_eV": 2.52}, "film": {"formula": "CaCO3", "space_group": "R-3c", "lattice_lengths_A": [5.006, 5.006, 16.782], "face": "(21-34)", "cells_in_the_ending": 1, "outer_planes_before_relaxing": "O, O at 0.4 Å, O at 0.8 Å, Ca₂C₂ at 1.2 Å", "on_the_relaxed_bare_face": "each element's outermost atom lies at a depth of 0.0 Å for O, 0.6 Å for C and 0.7 Å for Ca", "note": "The lattice lengths are the unstrained crystal's, and the bare levels the strained film's.", "hse06_gap_eV": 7.13, "r2scan_rvv10_gap_without_spin_orbit_coupling_eV": 5.76, "spin_orbit_coupling_included": false, "bare_ionisation_energy_eV": 7.59, "bare_electron_affinity_eV": 0.45}, "fit": "1 cell of CaCO₃(21-34) on 4 of LaAlO₃(110), with [01-1-1] along [1-11], in 80.6 Å² and 260 atoms; the film is strained by +4.0% and −2.5% in the plane and −0.2% along its normal", "values": {"valence_offset_eV": -0.41, "conduction_offset_eV": 1.86, "work_of_separation_J_per_m2": 1.08, "shortest_distance_across_A": 2.11, "interface_dipole_eV": -0.21, "alignment": "straddling (type I), with the lower conduction edge in LaAlO₃ and the higher valence edge in LaAlO₃"}, "standard_errors": {}, "definitions": {"valence_offset_eV": "The film's valence edge less the substrate's.", "conduction_offset_eV": "The film's conduction edge less the substrate's.", "work_of_separation_J_per_m2": "The energy to part the interface into two relaxed slabs, with the film still strained.", "shortest_distance_across_A": "The shortest distance between an atom of the substrate and one of the film.", "interface_dipole_eV": "How far joining raises the film's levels against the substrate's, from where a common vacuum level puts them."}, "search": ["the learned potential PET-MAD, with D3's dispersion, relaxed 32 placings, and has a work of separation of 1.09 J/m² for this one", "LaAlO₃ ends, before relaxing and in one cell of its face, in O, LaAlO at 1.3 Å, O₂ at 2.7 Å (the cut goes through a plane of O₂, and leaves it partly filled, with O)", "CaCO₃ ends, before relaxing and in one cell of its face, in O, O at 0.4 Å, O at 0.8 Å, Ca₂C₂ at 1.2 Å"], "other_endings": [], "bonding": "shortest distance across 2.11 Å (O–Al, the film's atom first); contacts within 1.17 times their covalent radii and 0.7 Å of both atoms' shortest: O–Al 2.5 per nm² at 2.11–2.12 Å, Ca–O 6.2 per nm² at 2.12–2.47 Å, O–La 6.2 per nm² at 2.59–2.95 Å, C–La 2.5 per nm² at 2.96–3.07 Å", "structure": {"cell_A": [[3.775, 5.338, 0.0], [-11.325, 5.338, 0.0], [0.0, 0.0, 50.4]], "symbols": "O La Al O O O La Al O O O La Al O O O La Al O O O La Al O O O La Al O O O La Al O O O La Al O O O La Al O O O La Al O O O La Al O O O La Al O O O La Al O O O La Al O O O La Al O O O La Al O O O La Al O O O La Al O O O La Al O O O La Al O O O La Al O O O La Al O O O La Al O O O La Al O O O La Al O O O La Al O O O La Al O O O La Al O O O O O Ca Ca C C O O O O O O Ca Ca C C O O O O O O Ca Ca C C O O O O O O Ca Ca C C O O O O O O Ca Ca C C O O O O O O Ca Ca C C O O O O O O Ca Ca C C O O O O O O Ca Ca C C O O O O O O Ca Ca C C O O O O O O Ca Ca C C O O O O O O Ca Ca C C O O O O O O Ca Ca C C O O O", "substrate_atoms": 140, "positions_from_the_learned_potential_A": [[-5.66, 9.66, 6.94], [-7.55, 10.61, 7.9], [-5.66, 8.16, 8.01], [-7.55, 7.87, 7.84], [-5.66, 6.62, 9.14], [-5.66, 9.23, 9.46], [-7.55, 7.99, 10.65], [-9.44, 5.34, 10.62], [0.0, 0.02, 10.62], [-5.66, 9.4, 12.03], [-5.66, 6.72, 11.91], [-7.55, 5.34, 13.3], [-5.66, 8.01, 13.3], [-7.55, 8.01, 13.3], [-5.66, 6.67, 14.63], [-5.66, 9.34, 14.63], [-7.55, 8.01, 15.97], [-5.66, 5.34, 15.97], [-7.55, 5.34, 15.97], [-5.66, 9.34, 17.3], [-5.66, 6.67, 17.3], [-7.55, 5.34, 18.63], [-5.66, 8.01, 18.63], [-7.55, 8.01, 18.63], [-5.69, 6.69, 19.98], [-5.66, 9.36, 19.94], [-7.55, 8.01, 21.3], [-5.69, 5.33, 21.27], [-7.57, 5.3, 21.3], [-5.75, 9.24, 22.57], [-5.78, 6.61, 22.72], [-7.53, 5.24, 23.87], [-5.62, 8.03, 24.01], [-7.58, 7.89, 24.34], [-5.37, 9.46, 25.14], [-5.66, 4.32, 6.94], [-7.55, 5.28, 7.9], [-5.66, 2.82, 8.01], [-3.77, 7.87, 7.84], [-1.89, 6.62, 9.14], [-5.66, 3.9, 9.46], [-3.78, 7.99, 10.65], [-5.66, 5.34, 10.62], [-7.55, 5.36, 10.62], [-5.66, 4.06, 12.03], [-1.89, 6.72, 11.91], [-3.77, 5.34, 13.3], [-1.89, 8.01, 13.3], [-3.77, 8.01, 13.3], [-1.89, 6.67, 14.63], [-5.66, 4.0, 14.63], [-3.77, 8.01, 15.97], [-1.89, 5.34, 15.97], [-3.77, 5.34, 15.97], [-5.66, 4.0, 17.3], [-1.89, 6.67, 17.3], [-3.77, 5.34, 18.63], [-1.89, 8.01, 18.63], [-3.77, 8.01, 18.63], [-1.87, 6.72, 20.02], [-5.66, 4.05, 19.91], [-3.83, 7.98, 21.29], [-1.88, 5.33, 21.28], [-3.8, 5.39, 21.28], [-5.67, 3.93, 22.5], [-1.87, 6.53, 22.78], [-3.82, 5.23, 23.88], [-5.68, 2.73, 23.86], [-3.78, 7.8, 23.79], [-5.9, 3.95, 25.15], [1.89, 4.32, 6.94], [0.0, 5.28, 7.9], [1.89, 2.82, 8.01], [0.0, 2.53, 7.84], [-9.44, 6.62, 9.14], [1.89, 3.9, 9.46], [-0.0, 2.65, 10.65], [1.89, 5.34, 10.62], [0.0, 5.36, 10.62], [1.89, 4.06, 12.03], [-9.44, 6.72, 11.91], [0.0, 0.0, 13.3], [-9.44, 8.01, 13.3], [0.0, 2.67, 13.3], [-9.44, 6.67, 14.63], [1.89, 4.0, 14.63], [0.0, 2.67, 15.97], [-9.44, 5.34, 15.97], [0.0, 0.0, 15.97], [1.89, 4.0, 17.3], [-9.44, 6.67, 17.3], [0.0, 0.0, 18.63], [-9.44, 8.01, 18.63], [0.0, 2.67, 18.63], [-9.4, 6.71, 20.02], [1.89, 4.06, 19.92], [0.05, 2.65, 21.31], [-9.47, 5.33, 21.33], [0.02, 0.06, 21.21], [2.07, 3.9, 22.53], [-9.41, 6.6, 22.84], [-7.46, 10.59, 24.32], [1.85, 2.83, 24.0], [0.01, 2.83, 23.76], [1.83, 4.39, 25.1], [-1.89, 4.32, 6.94], [-3.77, 5.28, 7.9], [-1.89, 2.82, 8.01], [-3.77, 2.53, 7.84], [-1.89, 1.28, 9.14], [-1.89, 3.9, 9.46], [-3.78, 2.65, 10.65], [-1.89, 5.34, 10.62], [-3.77, 5.36, 10.62], [-1.89, 4.06, 12.03], [-1.89, 1.38, 11.91], [0.0, 5.34, 13.3], [-1.89, 2.67, 13.3], [-3.77, 2.67, 13.3], [-1.89, 1.33, 14.63], [-1.89, 4.0, 14.63], [-3.77, 2.67, 15.97], [1.89, 5.34, 15.97], [0.0, 5.34, 15.97], [-1.89, 4.0, 17.3], [-1.89, 1.33, 17.3], [0.0, 5.34, 18.63], [-1.89, 2.67, 18.63], [-3.77, 2.67, 18.63], [-1.9, 1.4, 20.04], [-1.89, 4.1, 19.85], [-3.78, 2.65, 21.25], [1.95, 5.34, 21.35], [0.04, 5.34, 21.35], [-1.97, 3.88, 22.37], [-1.8, 1.22, 22.86], [0.03, 5.38, 23.98], [-1.85, 2.8, 23.81], [-3.76, 2.61, 23.89], [-1.91, 4.23, 24.93], [-0.91, 3.74, 42.87], [-7.03, 5.48, 43.46], [-8.98, 6.61, 43.28], [0.18, 1.55, 42.74], [-5.52, 4.18, 42.42], [-2.06, 3.21, 42.58], [-8.11, 5.8, 42.85], [-7.4, 9.95, 42.29], [-2.17, 1.9, 42.57], [-1.35, 7.16, 42.12], [-3.07, 3.95, 42.24], [-3.37, 7.92, 41.72], [-8.29, 5.25, 41.65], [-5.51, 8.49, 41.4], [0.17, 5.56, 41.48], [-8.06, 9.52, 41.3], [-2.42, 7.12, 41.4], [-5.51, 6.09, 40.99], [-7.72, 8.42, 40.75], [0.57, 2.13, 40.6], [2.3, 4.88, 40.79], [-0.74, 3.86, 40.03], [-2.5, 6.37, 40.35], [-3.03, 4.1, 39.89], [-8.72, 6.63, 39.81], [-5.85, 5.42, 39.96], [-0.2, 2.72, 39.76], [-3.36, 1.74, 39.55], [-5.4, 4.2, 39.86], [-4.84, 8.55, 39.16], [-6.64, 5.87, 39.05], [-10.0, 4.93, 38.84], [-0.41, 2.18, 38.62], [2.83, 5.22, 38.43], [-2.75, 7.92, 38.44], [0.1, 6.62, 38.39], [-5.64, 9.2, 38.39], [-8.76, 8.23, 38.05], [0.57, 5.49, 38.01], [-2.64, 4.4, 37.65], [-0.68, 7.29, 37.6], [-3.88, 6.2, 37.23], [-5.87, 8.8, 37.19], [-6.21, 6.42, 36.86], [-0.55, 3.75, 36.86], [-9.03, 7.77, 36.87], [-3.4, 5.07, 36.85], [-6.54, 4.04, 36.52], [-8.54, 6.64, 36.49], [-0.43, 0.2, 36.12], [1.53, 3.1, 36.08], [-1.67, 2.01, 35.71], [-3.66, 4.61, 35.67], [-4.0, 2.23, 35.34], [-9.66, 4.9, 35.34], [-6.82, 3.58, 35.35], [-1.18, 0.88, 35.32], [-0.55, 5.19, 35.0], [-2.55, 7.79, 34.96], [-5.76, 6.69, 34.6], [-7.58, 4.24, 34.56], [-7.0, 8.5, 34.19], [2.33, 5.76, 34.15], [1.99, 3.38, 33.82], [-3.67, 6.05, 33.81], [-0.83, 4.72, 33.83], [-6.52, 7.37, 33.8], [-9.66, 6.34, 33.48], [-0.34, 3.6, 33.44], [-3.55, 2.5, 33.08], [-1.59, 5.39, 33.03], [-4.79, 4.3, 32.66], [-6.78, 6.91, 32.62], [-7.12, 4.53, 32.29], [-1.46, 1.86, 32.29], [-9.94, 5.87, 32.3], [-4.3, 3.18, 32.28], [-3.67, 7.48, 31.95], [-9.45, 4.74, 31.92], [2.44, 3.65, 31.55], [0.62, 1.2, 31.51], [1.2, 5.45, 31.14], [-4.57, 2.71, 31.11], [-1.09, 5.67, 30.8], [-6.63, 8.36, 30.64], [-3.87, 7.04, 30.75], [1.79, 4.39, 30.73], [-1.25, 3.26, 30.37], [-3.38, 5.87, 30.43], [-6.87, 5.24, 29.93], [-4.52, 7.72, 29.91], [-8.06, 6.99, 29.21], [1.69, 4.06, 29.48], [0.9, 1.87, 29.41], [-4.78, 4.3, 29.41], [-1.83, 2.71, 29.35], [-7.55, 5.81, 29.01], [-10.39, 4.93, 29.04], [-1.41, 1.58, 28.94], [-0.7, 5.95, 28.52], [-2.77, 3.33, 28.74], [-5.35, 2.55, 27.81], [-7.73, 5.29, 27.86], [-3.65, 8.65, 26.76], [1.59, 5.26, 27.42], [-6.69, 9.55, 27.98], [-0.93, 6.83, 27.59], [-5.16, 5.65, 27.61], [-5.95, 8.53, 27.83], [-9.99, 7.07, 25.79], [-7.61, 9.79, 27.09], [0.29, 3.15, 27.19], [-0.51, 6.45, 26.41], [-1.87, 4.44, 27.03], [-7.63, 7.46, 26.68], [-4.78, 6.09, 26.52], [0.23, 2.2, 26.33], [-3.51, 6.12, 26.21], [-5.61, 6.63, 25.64], [-0.89, 1.66, 26.01]], "relaxed_positions_A": [[-5.66, 9.66, 6.94], [-7.55, 10.61, 7.9], [-5.66, 8.16, 8.01], [-7.55, 7.87, 7.84], [-5.66, 6.62, 9.14], [-5.66, 9.23, 9.46], [-7.55, 7.99, 10.65], [-9.44, 5.34, 10.62], [0.0, 0.02, 10.62], [-5.66, 9.4, 12.03], [-5.66, 6.72, 11.91], [-7.55, 5.34, 13.3], [-5.66, 8.01, 13.3], [-7.55, 8.01, 13.3], [-5.66, 6.67, 14.63], [-5.66, 9.34, 14.63], [-7.55, 8.01, 15.97], [-5.66, 5.34, 15.97], [-7.55, 5.34, 15.97], [-5.66, 9.34, 17.3], [-5.66, 6.67, 17.3], [-7.55, 5.34, 18.63], [-5.66, 8.01, 18.63], [-7.55, 8.01, 18.63], [-5.69, 6.7, 20.0], [-5.66, 9.36, 19.95], [-7.55, 8.02, 21.31], [-5.68, 5.34, 21.28], [-7.58, 5.31, 21.34], [-5.74, 9.24, 22.6], [-5.76, 6.61, 22.76], [-7.54, 5.26, 23.89], [-5.61, 8.03, 24.05], [-7.58, 7.89, 24.36], [-5.38, 9.47, 25.18], [-5.66, 4.32, 6.94], [-7.55, 5.28, 7.9], [-5.66, 2.82, 8.01], [-3.77, 7.87, 7.84], [-1.89, 6.62, 9.14], [-5.66, 3.9, 9.46], [-3.78, 7.99, 10.65], [-5.66, 5.34, 10.62], [-7.55, 5.36, 10.62], [-5.66, 4.06, 12.03], [-1.89, 6.72, 11.91], [-3.77, 5.34, 13.3], [-1.89, 8.01, 13.3], [-3.77, 8.01, 13.3], [-1.89, 6.67, 14.63], [-5.66, 4.0, 14.63], [-3.77, 8.01, 15.97], [-1.89, 5.34, 15.97], [-3.77, 5.34, 15.97], [-5.66, 4.0, 17.3], [-1.89, 6.67, 17.3], [-3.77, 5.34, 18.63], [-1.89, 8.01, 18.63], [-3.77, 8.01, 18.63], [-1.87, 6.72, 20.03], [-5.67, 4.05, 19.91], [-3.82, 7.98, 21.29], [-1.88, 5.33, 21.3], [-3.8, 5.41, 21.29], [-5.66, 3.93, 22.49], [-1.88, 6.55, 22.79], [-3.83, 5.24, 23.94], [-5.67, 2.74, 23.86], [-3.76, 7.81, 23.88], [-5.83, 4.0, 25.12], [1.89, 4.32, 6.94], [0.0, 5.28, 7.9], [1.89, 2.82, 8.01], [0.0, 2.53, 7.84], [-9.44, 6.62, 9.14], [1.89, 3.9, 9.46], [-0.0, 2.65, 10.65], [1.89, 5.34, 10.62], [0.0, 5.36, 10.62], [1.89, 4.06, 12.03], [-9.44, 6.72, 11.91], [0.0, 0.0, 13.3], [-9.44, 8.01, 13.3], [0.0, 2.67, 13.3], [-9.44, 6.67, 14.63], [1.89, 4.0, 14.63], [0.0, 2.67, 15.97], [-9.44, 5.34, 15.97], [0.0, 0.0, 15.97], [1.89, 4.0, 17.3], [-9.44, 6.67, 17.3], [0.0, 0.0, 18.63], [-9.44, 8.01, 18.63], [0.0, 2.67, 18.63], [-9.4, 6.72, 20.04], [1.89, 4.06, 19.94], [0.05, 2.65, 21.33], [-9.46, 5.33, 21.35], [0.03, 0.06, 21.23], [2.08, 3.91, 22.56], [-9.42, 6.6, 22.87], [-7.46, 10.56, 24.33], [1.84, 2.83, 24.04], [0.0, 2.85, 23.78], [1.82, 4.4, 25.14], [-1.89, 4.32, 6.94], [-3.77, 5.28, 7.9], [-1.89, 2.82, 8.01], [-3.77, 2.53, 7.84], [-1.89, 1.28, 9.14], [-1.89, 3.9, 9.46], [-3.78, 2.65, 10.65], [-1.89, 5.34, 10.62], [-3.77, 5.36, 10.62], [-1.89, 4.06, 12.03], [-1.89, 1.38, 11.91], [0.0, 5.34, 13.3], [-1.89, 2.67, 13.3], [-3.77, 2.67, 13.3], [-1.89, 1.33, 14.63], [-1.89, 4.0, 14.63], [-3.77, 2.67, 15.97], [1.89, 5.34, 15.97], [0.0, 5.34, 15.97], [-1.89, 4.0, 17.3], [-1.89, 1.33, 17.3], [0.0, 5.34, 18.63], [-1.89, 2.67, 18.63], [-3.77, 2.67, 18.63], [-1.9, 1.4, 20.06], [-1.89, 4.1, 19.88], [-3.77, 2.65, 21.26], [1.95, 5.34, 21.37], [0.03, 5.34, 21.38], [-1.99, 3.89, 22.4], [-1.8, 1.23, 22.87], [0.03, 5.38, 23.99], [-1.85, 2.81, 23.83], [-3.77, 2.59, 23.9], [-1.92, 4.23, 24.97], [-1.04, 3.71, 42.92], [-7.16, 5.45, 43.51], [-9.11, 6.58, 43.33], [0.05, 1.51, 42.79], [-5.64, 4.15, 42.47], [-2.19, 3.18, 42.63], [-8.24, 5.77, 42.9], [-7.52, 9.92, 42.34], [-2.3, 1.87, 42.62], [-1.48, 7.13, 42.17], [-3.2, 3.92, 42.29], [-3.5, 7.89, 41.77], [-8.42, 5.22, 41.7], [-5.63, 8.46, 41.45], [0.04, 5.53, 41.53], [-8.19, 9.49, 41.35], [-2.55, 7.09, 41.45], [-5.64, 6.06, 41.04], [-7.85, 8.39, 40.8], [0.44, 2.1, 40.65], [2.17, 4.84, 40.84], [-0.87, 3.83, 40.08], [-2.63, 6.34, 40.4], [-3.16, 4.07, 39.94], [-8.85, 6.6, 39.86], [-5.98, 5.39, 40.01], [-0.33, 2.69, 39.81], [-3.49, 1.71, 39.6], [-5.52, 4.17, 39.91], [-4.97, 8.52, 39.21], [-6.76, 5.84, 39.1], [-10.13, 4.9, 38.89], [-0.54, 2.15, 38.67], [2.7, 5.18, 38.48], [-2.88, 7.88, 38.49], [-0.03, 6.59, 38.44], [-5.77, 9.17, 38.44], [-8.89, 8.2, 38.1], [0.44, 5.46, 38.06], [-2.77, 4.37, 37.7], [-0.81, 7.26, 37.65], [-4.01, 6.17, 37.28], [-6.0, 8.77, 37.24], [-6.34, 6.39, 36.91], [-0.68, 3.72, 36.91], [-9.16, 7.74, 36.92], [-3.52, 5.04, 36.9], [-6.67, 4.01, 36.57], [-8.67, 6.61, 36.54], [-0.56, 0.17, 36.17], [1.4, 3.07, 36.13], [-1.8, 1.98, 35.76], [-3.79, 4.58, 35.72], [-4.13, 2.2, 35.39], [-9.79, 4.87, 35.39], [-6.95, 3.55, 35.4], [-1.31, 0.85, 35.37], [-0.68, 5.16, 35.05], [-2.68, 7.76, 35.01], [-5.89, 6.66, 34.65], [-7.71, 4.21, 34.61], [-7.13, 8.47, 34.24], [2.2, 5.73, 34.2], [1.86, 3.35, 33.87], [-3.8, 6.02, 33.86], [-0.96, 4.69, 33.88], [-6.65, 7.34, 33.85], [-9.79, 6.3, 33.53], [-0.47, 3.56, 33.49], [-3.68, 2.47, 33.13], [-1.72, 5.36, 33.08], [-4.92, 4.27, 32.71], [-6.91, 6.88, 32.67], [-7.25, 4.5, 32.34], [-1.59, 1.83, 32.34], [-10.07, 5.84, 32.35], [-4.43, 3.14, 32.33], [-3.8, 7.45, 32.0], [-9.58, 4.71, 31.97], [2.31, 3.61, 31.6], [0.49, 1.17, 31.56], [1.07, 5.42, 31.19], [-4.68, 2.7, 31.15], [-1.15, 5.68, 30.85], [-6.86, 8.35, 30.71], [-4.13, 6.71, 30.99], [1.68, 4.37, 30.77], [-1.32, 3.24, 30.43], [-3.36, 5.74, 30.62], [-7.25, 4.77, 29.83], [-5.23, 6.83, 30.37], [-8.17, 6.79, 29.4], [1.65, 4.05, 29.53], [0.81, 1.86, 29.47], [-4.91, 4.39, 29.49], [-1.93, 2.73, 29.41], [-7.8, 5.6, 29.02], [-10.52, 4.93, 29.14], [-1.52, 1.61, 28.95], [-0.76, 5.92, 28.56], [-2.88, 3.37, 28.82], [-5.42, 2.52, 27.86], [-7.99, 5.32, 27.78], [-3.62, 8.67, 26.72], [1.58, 5.26, 27.45], [-6.76, 9.52, 28.11], [-0.99, 6.81, 27.63], [-5.37, 5.56, 27.59], [-6.03, 8.46, 28.07], [-9.96, 7.1, 25.79], [-7.62, 9.73, 27.16], [0.31, 3.1, 27.26], [-0.54, 6.45, 26.45], [-1.89, 4.39, 27.08], [-7.63, 7.43, 26.74], [-4.87, 6.07, 26.58], [0.25, 2.18, 26.37], [-3.58, 6.1, 26.37], [-5.63, 6.65, 25.66], [-0.86, 1.63, 26.05]], "largest_force_eV_per_A": 0.019}, "notes_on_the_results": {"warnings": ["LaAlO₃'s bare levels, and so the dipole, are those of its partly filled plane, and may be far from a real surface's. So may the line-up, where the crystals hardly bond.", "The joined cell has rearranged, moving an atom of O in CaCO₃ by 2.4 Å, and another search could end elsewhere.", "Alone, the slab of CaCO₃ has rearranged, moving an atom of O by 2.1 Å, much as in the joined cell. Its bare levels are that slab's, and the work is measured against it."]}, "run_times": ["structure search with the learned potential PET-MAD and D3 (260 atoms): 1,515 s on 16 vCPUs (AMD EPYC).", "r²SCAN+rVV10 potentials and edges of a bulk crystal in our DFT code, 2 runs (5 to 10 atoms): 4 to 12 s each on 16 vCPUs (AMD EPYC, Intel Xeon).", "HSE06 band edges of a bulk crystal in our DFT code, 2 runs (5 to 10 atoms): 5 to 6 s each on 16 vCPUs (AMD EPYC).", "r²SCAN+rVV10 relaxation of a slab in our DFT code, 4 runs (120 to 260 atoms): 148 to 3,249 s each on 16 vCPUs (AMD EPYC, Intel Xeon).", "r²SCAN+rVV10 single point of a slab in our DFT code, 3 runs (120 to 260 atoms): 65 to 288 s each on 16 vCPUs (AMD EPYC)."]}